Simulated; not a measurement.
{"formula": "FrSbO3", "space_group": "R-3", "property": "orbital make-up of the electronic states", "method": {"name": "r²SCAN+rVV10, with Löwdin's projections of the states", "program": "our DFT code", "known_error": "In our tests on 61 crystals, our DFT code and VASP agreed within 0.05 eV on a centre and 1 point on a share nine times in ten, but another choice of orbitals often changes a share by 10 to 60% of itself, and typically moves a centre by 0.1 eV, or by 0.3 for an early metal's d and 0.7 for a metal's p."}, "notes": ["Our DFT code projects the states on free atoms' orbitals, made orthogonal by Löwdin's method, and our own script averages over energy, so counts and shares are approximate.", "A shell's centre is the mean energy of the middle 80% of its filled states, over all its element's atoms, and its marks are the means around their 10% and 90% points. Its count includes its share of the bonds, so a formally empty shell has one too.", "What a shell has below the lowest energy that is counted, as in the 2s bands of N, O and F, is left out, so its count can be short.", "Energies are from the valence-band top, and states are counted down to −12 eV, or −17 for Sb 5s. A shell may have gaps between its marks, so its centre is a mean and needn't be a level. Weight in a distant band can pull a mark far out, and the centre too.", "The shares of the highest filled and the lowest empty state are means over any states that are degenerate with them. Those within 0.3 eV can differ, since a flatter band nearby can outweigh that state.", "These states are calculated without spin–orbit coupling, which would split Sb 5p.", "The remaining notes are on the crystal's structure and ground state.", "Nearly all the compounds of Fr from which the hull is built are copies of like elements' compounds, so a missing competing phase is likelier than usual.", "The gap in r²SCAN+rVV10 is typically 20 to 30% too narrow, by our tests."], "caution": "Some of these results are doubtful; see the notes after them.", "structure": {"cell": {"a": 5.394, "c": 25.572}, "sites": [["Fr", "6c", 0, 0, 0.1152], ["Sb", "6c", 0, 0, 0.3334], ["O", "18f", 0.0002, 0.3996, 0.9555]], "relaxed_in": "r²SCAN+rVV10", "starting_structure": "a guess, made by putting other elements into another crystal's structure, with its cell estimated from like compounds, by learned potentials and a fit to DFT's volumes"}, "values": {"filled_shells": {"Sb 5s": {"electrons_per_atom": 0.7, "centre_eV": -7.26, "lower_mark_eV": -8.5, "upper_mark_eV": -5.3}, "Sb 5p": {"electrons_per_atom": 1.1, "centre_eV": -3.68, "lower_mark_eV": -5.1, "upper_mark_eV": -2.3}, "O 2p": {"electrons_per_atom": 5.1, "centre_eV": -1.62, "lower_mark_eV": -5.2, "upper_mark_eV": -0.2}}, "shares_within_0.3_eV_of_the_valence_band_top_percent": {"O 2p": 94, "the rest": 5}, "shares_within_0.3_eV_of_the_conduction_band_bottom_percent": {"O 2p": 14, "Sb 5s": 14, "the rest": 71}, "shares_of_the_highest_filled_state_percent": {"O 2p": 94, "the rest": 6}, "shares_of_the_lowest_empty_state_percent": {"Sb 5s": 14, "O 2p": 12, "the rest": 75}}, "ground_state": {"method": "r²SCAN+rVV10", "program": "our DFT code", "energy_above_hull_meV_per_atom": 0, "magnetic_order": "none"}, "notes_on_the_results": {"notes": ["The rest of the states lies in shells that aren't named, such as most elements' outer s, or in no orbital, as between the atoms. At the conduction-band bottom it is so large that the named shells are a poor description. Most metals' empty p shells aren't projected on, so their neighbours' counts and shares take in part of that weight."]}, "run_times": {"this_property": ["Our DFT code, r²SCAN+rVV10 single point with density of states (10 atoms, 6×6×6 k-mesh, 12×12×12 k-mesh for the density of states): 14 s on 16 vCPUs (AMD EPYC)."]}}